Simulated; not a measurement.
{"formula": "Sc6Zn23Si", "space_group": "Fm-3m", "property": "plasma frequency and Fermi velocity", "method": {"name": "r²SCAN", "program": "The DFT code and BoltzTraP2 26.3.1", "known_error": "In our tests on 28 metals, its plasma frequencies missed the measured ones by 13% in the median and were mostly too high, most of all in the magnets Fe and FeSn, at 1.7 and 2.6 times the measured."}, "notes": ["BoltzTraP2 interpolated the bands from 752 irreducible k-points. The sums over the Fermi surface are at 300 K, without spin–orbit coupling. The plasma frequency is Drude's, unscreened. All electrons are taken to have one mean free path λ, which isn't calculated. Correlations that make electrons heavier are left out."], "structure": {"cell": {"a": 12.308}, "sites": [["Sc", "24e", 0.2881, 0, 0], ["Zn", "4a", 0, 0, 0], ["Zn", "24d", 0, 0.25, 0.25], ["Zn", "32f", 0.1237, 0.1237, 0.1237], ["Zn", "32f", 0.3338, 0.3338, 0.3338], ["Si", "4b", 0.5, 0.5, 0.5]], "relaxed_in": "r²SCAN", "starting_structure": "a guess, made by putting other elements into another crystal's structure, and relaxing or resizing it with learned potentials"}, "values": {"plasma_frequency_eV": 3.18, "rms_fermi_velocity_1e5_m_per_s": 4.24, "resistivity_times_mean_free_path_1e-16_ohm_m2": 22.8}, "ground_state": {"method": "r²SCAN", "program": "dft", "energy_above_hull_meV_per_atom": 0, "magnetic_order": "none"}, "notes_on_the_results": {"notes": ["On their own k-mesh, these sums have 0.33 states per eV and atom at the Fermi level."]}, "run_times": {"this_property": ["r²SCAN single point with band energies, 11 runs (30 atoms, 5×5×5 k-mesh): from 18 s (bands at 56 k-points) to 3.4 min (bands at 752 k-points) on 16 vCPUs, summing to 14 min.", "BoltzTraP2, band interpolation and Boltzmann transport, 6 runs (30 atoms, 8 bands): from 3 s (16 irreducible k-points) to 18 s (752 irreducible k-points) on 4 vCPUs (AMD EPYC), summing to 40 s.", "Together these used 3.9 vCPU-hours."]}}